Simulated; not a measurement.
{"material": "R-3m KLaS₂(10-11) on P4bm Ba₂TiSi₂O₈(100)", "family": "junctions of semiconductors and insulators", "design": {"substrate": "Ba2TiSi2O8", "film": "KLaS2", "fit": 1}, "method": "One abrupt interface between two stoichiometric slabs in vacuum, at 0 K, with the film strained to the substrate. Indices are on the axes of each space group's standard setting. Each crystal was relaxed beforehand in r²SCAN+rVV10 in VASP. The learned potential PET-MAD ranked its faces and endings, and with D3 chose the arrangement, and but for magnetic metals and some other magnets set the film's thinning and inner displacements and each slab's far face, which DFT holds as they are. r²SCAN+rVV10 in our DFT code (PAW, 480 eV, dipole correction) relaxed up to 6 Å on each side of the interface, and the same atoms of each slab alone, for up to three pairs of endings. The values are those of the pair with the highest work of separation less the cost of its two cuts, which is the potential's less what the bare slabs gain in DFT. Band edges are those of the unstrained bulk crystals in HSE06, plus any spin–orbit shift from r²SCAN in VASP, lined up by the atoms' potentials in each slab's middle, and followed to the interface along any field there.", "check_against_measurements": {"summary": "The valence offsets were compared with published measurements on 103 pairs, whatever face was measured, and the conduction offsets on 40, many of them derived from measured gaps. They were 0.91 and 0.93 eV off (root mean square). Half of the valence offsets were within 0.38 eV, but 19 missed by over 1 eV, and the worst by 3.9 eV. Sorted afterwards, those with a face that is said to be made neutral by a partly filled plane, or with a warning of a field, did no better than predicting no change, and those with a gap of over 6 eV were about 1.2 eV off. The work and the dipole are unchecked. About a fifth of the library was added after this comparison: most of its magnets, ordered alloys and semimetals, every crystal of over 24 atoms, and those with Pr, Nd or a noble gas.", "properties": {"valence offset": {"bar": "missed, with a mean error in a change of 0.92 eV, against a bar of 0.35 and 1.76 for predicting no change", "least_change_taken_as_resolved": "0.95 eV"}, "conduction offset": {"bar": "missed, with a mean error in a change of 0.70 eV, against a bar of 0.35 and 1.42 for predicting no change", "least_change_taken_as_resolved": "0.95 eV"}}}, "known_limit": "Our DFT code often warns that a k-mesh, which is shifted off Γ, lacks the crystal's symmetry. For 107 bulk crystals with that warning, the HSE06 gaps were within 0.1 eV of VASP's. Its effect on the slabs is untested.", "warnings": ["Only those faces of Ba₂TiSi₂O₈ that have small cells were tried, so it may have one of lower energy.", "Nothing tests how far the two crystals would react in time, or whether this interface could be grown. Other faces, endings or oxygen contents can give very different values."], "caution": "Some of these results are doubtful; see the notes after them.", "substrate": {"formula": "Ba2TiSi2O8", "space_group": "P4bm", "lattice_lengths_A": [8.534, 8.534, 5.156], "face": "(100)", "cells_in_the_ending": 1, "outer_planes_before_relaxing": "O, Ba at 1.0 Å, SiO at 1.4 Å, O at 1.8 Å", "on_the_relaxed_bare_face": "each element's outermost atom lies at a depth of 0.0 Å for O, 0.8 Å for Ba, 1.2 Å for Si and 2.6 Å for Ti", "hse06_gap_eV": 5.86, "r2scan_rvv10_gap_without_spin_orbit_coupling_eV": 4.41, "spin_orbit_coupling_included": true, "bare_ionisation_energy_eV": 7.6, "bare_electron_affinity_eV": 1.73}, "film": {"formula": "KLaS2", "space_group": "R-3m", "lattice_lengths_A": [4.272, 4.272, 21.785], "face": "(10-11)", "cells_in_the_ending": 2, "outer_planes_before_relaxing": "K, S₂ at 0.9 Å, La₂ at 1.8 Å, S₂ at 2.8 Å", "on_the_relaxed_bare_face": "each element's outermost atom lies at a depth of 0.0 Å for K, 0.8 Å for S and 1.7 Å for La", "note": "The lattice lengths are the unstrained crystal's, and the bare levels the strained film's.", "hse06_gap_eV": 3.45, "r2scan_rvv10_gap_without_spin_orbit_coupling_eV": 2.95, "spin_orbit_coupling_included": true, "bare_ionisation_energy_eV": 5.31, "bare_electron_affinity_eV": 1.87}, "fit": "4 cells of KLaS₂(10-11) on 3 of Ba₂TiSi₂O₈(100), with [2-31-1] along [01-1], in 132.0 Å² and 275 atoms; the film is strained by +4.3% and +0.5% in the plane and −1.2% along its normal", "values": {"valence_offset_eV": 2.46, "conduction_offset_eV": 0.04, "work_of_separation_J_per_m2": 0.64, "shortest_distance_across_A": 2.43, "interface_dipole_eV": 0.17, "alignment": "between types I and II, as the two conduction edges are nearly level"}, "standard_errors": {}, "definitions": {"valence_offset_eV": "The film's valence edge less the substrate's.", "conduction_offset_eV": "The film's conduction edge less the substrate's.", "work_of_separation_J_per_m2": "The energy to part the interface into two relaxed slabs, with the film still strained.", "shortest_distance_across_A": "The shortest distance between an atom of the substrate and one of the film.", "interface_dipole_eV": "How far joining raises the film's levels against the substrate's, from where a common vacuum level puts them."}, "search": ["the learned potential PET-MAD, with D3's dispersion, relaxed 32 placings, and has a work of separation of 0.74 J/m² for this one", "Ba₂TiSi₂O₈ ends, before relaxing and in one cell of its face, in O, Ba at 1.0 Å, SiO at 1.4 Å, O at 1.8 Å", "KLaS₂(10-11) is made neutral by a partly filled outer plane, and ends, before relaxing and in 2 cells of its face, in K, S₂ at 0.9 Å, La₂ at 1.8 Å, S₂ at 2.8 Å"], "other_endings": [], "bonding": "shortest distance across 2.43 Å (La–O, the film's atom first); contacts within 1.17 times their covalent radii and 0.7 Å of both atoms' shortest: La–O 1.5 per nm² at 2.43 Å, K–O 3.0 per nm² at 2.63–2.93 Å, S–Ba 2.3 per nm² at 2.97–3.23 Å, K–Si 1.5 per nm² at 3.11–3.16 Å", "structure": {"cell_A": [[5.156, 8.534, 0.0], [-10.313, 8.534, 0.0], [0.0, 0.0, 53.76]], "symbols": "O Ba Si O O Ti O O O O Si Ba O O Ba Si O O Ti O O O O Si Ba O O Ba Si O O Ti O O O O Si Ba O O Ba Si O O Ti O O O O Si Ba O O Ba Si O O Ti O O O O Si Ba O O Ba Si O O Ti O O O O Si Ba O O Ba Si O O Ti O O O O Si Ba O O Ba Si O O Ti O O O O Si Ba O O Ba Si O O Ti O O O O Si Ba O O Ba Si O O Ti O O O O Si Ba O O Ba Si O O Ti O O O O Si Ba O O Ba Si O O Ti O O O O Si Ba O O Ba Si O O Ti O O O O Si Ba O O Ba Si O O Ti O O O O Si Ba O O Ba Si O O Ti O O O O Si Ba O K S S La La S S K K S S La La S S K K S S La La S S K K S S La La S S K K S S La La S S K K S S La La S S K K S S La La S S K K S S La La S S K K S S La La S S K K S S La La S S K", "substrate_atoms": 195, "positions_from_the_learned_potential_A": [[-2.17, 13.29, 6.74], [-0.14, 12.03, 7.48], [-2.71, 14.14, 7.97], [-4.29, 14.14, 8.16], [-7.29, 7.14, 8.25], [-2.57, 8.61, 9.32], [-4.22, 8.64, 9.6], [-2.07, 13.23, 9.31], [-2.0, 10.5, 9.32], [-4.22, 11.83, 10.08], [-2.62, 11.86, 10.08], [-5.14, 5.88, 10.57], [-7.03, 7.96, 10.94], [-1.98, 11.98, 11.58], [0.01, 10.12, 11.89], [-7.69, 7.44, 12.34], [-4.11, 15.99, 12.4], [-6.99, 6.03, 12.73], [-2.39, 12.8, 13.39], [-4.09, 12.8, 13.39], [-1.91, 8.53, 13.39], [-1.83, 11.04, 14.05], [-4.1, 9.61, 14.46], [-2.51, 9.63, 14.48], [-5.17, 7.06, 14.87], [-1.83, 13.46, 15.15], [-1.83, 9.19, 15.89], [-0.01, 11.32, 16.18], [-2.51, 13.89, 16.56], [-4.1, 13.88, 16.58], [-6.99, 6.77, 17.0], [-2.39, 8.53, 17.66], [-4.09, 8.53, 17.66], [-1.91, 12.8, 17.66], [-1.83, 10.3, 18.32], [-4.1, 11.73, 18.73], [-2.51, 11.71, 18.75], [-5.17, 5.75, 19.13], [-6.99, 7.88, 19.42], [-1.83, 12.14, 20.16], [-0.01, 10.01, 20.45], [-7.67, 7.44, 20.83], [-4.1, 16.0, 20.85], [-6.99, 6.03, 21.26], [-2.39, 12.8, 21.92], [-4.09, 12.8, 21.92], [-1.91, 8.53, 21.92], [-1.83, 11.04, 22.58], [-4.12, 9.63, 22.92], [-2.54, 9.62, 22.97], [-5.09, 6.97, 23.37], [-1.82, 13.61, 23.67], [-1.89, 9.11, 24.38], [0.01, 11.35, 24.5], [-2.51, 13.77, 25.14], [-4.1, 13.86, 25.03], [-7.07, 6.58, 25.95], [-2.61, 8.44, 25.98], [-4.27, 8.4, 25.68], [-2.03, 12.4, 25.92], [-2.24, 9.93, 27.03], [-4.22, 11.74, 27.11], [-2.65, 11.54, 27.28], [-5.21, 5.19, 27.77], [-1.83, 12.19, 28.47], [-7.33, 13.29, 6.74], [-5.3, 12.03, 7.48], [2.45, 5.61, 7.97], [0.86, 5.6, 8.16], [3.02, 7.14, 8.25], [-7.72, 8.61, 9.32], [-9.38, 8.64, 9.6], [-7.22, 13.23, 9.31], [-7.16, 10.5, 9.32], [0.94, 3.3, 10.08], [-7.78, 11.86, 10.08], [-5.14, 14.41, 10.57], [3.29, 7.96, 10.94], [-7.14, 11.98, 11.58], [-5.15, 10.12, 11.89], [2.62, 7.44, 12.34], [1.04, 7.46, 12.4], [3.33, 6.03, 12.73], [-7.55, 12.8, 13.39], [1.06, 4.27, 13.39], [-7.06, 8.53, 13.39], [-6.99, 11.04, 14.05], [-9.26, 9.61, 14.46], [-7.67, 9.63, 14.48], [-5.17, 15.59, 14.87], [-6.99, 13.46, 15.15], [-6.99, 9.19, 15.89], [-5.17, 11.32, 16.18], [2.64, 5.36, 16.56], [1.05, 5.34, 16.58], [3.33, 6.77, 17.0], [-7.55, 8.53, 17.66], [-9.25, 8.53, 17.66], [-7.06, 12.8, 17.66], [-6.99, 10.3, 18.32], [1.05, 3.19, 18.73], [-7.67, 11.71, 18.75], [-5.17, 14.28, 19.13], [3.33, 7.88, 19.42], [-6.99, 12.14, 20.16], [-5.17, 10.01, 20.45], [2.64, 7.44, 20.83], [1.05, 7.46, 20.85], [3.33, 6.03, 21.26], [-7.55, 12.8, 21.92], [1.06, 4.27, 21.92], [-7.06, 8.53, 21.92], [-6.99, 11.04, 22.58], [-9.28, 9.61, 22.99], [-7.7, 9.63, 22.97], [-5.16, 15.49, 23.32], [-7.11, 13.58, 23.77], [-7.03, 9.14, 24.38], [-5.1, 11.24, 24.73], [2.53, 5.21, 25.25], [0.95, 5.17, 25.25], [3.14, 6.61, 25.95], [-7.59, 8.47, 26.01], [-9.27, 8.4, 25.98], [-7.12, 12.47, 26.14], [-7.13, 9.93, 27.12], [1.06, 2.96, 27.39], [-7.65, 11.5, 27.43], [-5.12, 14.03, 27.48], [-7.0, 12.14, 28.75], [-2.17, 4.75, 6.74], [-0.14, 3.49, 7.48], [-2.71, 5.61, 7.97], [-4.29, 5.6, 8.16], [-2.14, 7.14, 8.25], [2.59, 8.61, 9.32], [0.94, 8.64, 9.6], [-2.07, 4.7, 9.31], [-2.0, 1.97, 9.32], [0.94, 11.83, 10.08], [-2.62, 3.33, 10.08], [0.02, 5.88, 10.57], [-1.87, 7.96, 10.94], [-1.98, 3.44, 11.58], [0.01, 1.59, 11.89], [-2.54, 7.44, 12.34], [-4.11, 7.46, 12.4], [-1.83, 6.03, 12.73], [-2.39, 4.27, 13.39], [-4.09, 4.27, 13.39], [3.25, 8.53, 13.39], [-1.83, 2.5, 14.05], [1.05, 9.61, 14.46], [2.64, 9.63, 14.48], [-0.01, 7.06, 14.87], [-1.83, 4.93, 15.15], [3.33, 9.19, 15.89], [-0.01, 2.79, 16.18], [-2.51, 5.36, 16.56], [-4.1, 5.34, 16.58], [-1.83, 6.77, 17.0], [2.76, 8.53, 17.66], [1.06, 8.53, 17.66], [-1.91, 4.27, 17.66], [-1.83, 1.77, 18.32], [1.05, 11.73, 18.73], [-2.51, 3.17, 18.75], [-0.01, 5.75, 19.13], [-1.83, 7.88, 19.42], [-1.83, 3.61, 20.16], [-0.01, 1.48, 20.45], [-2.51, 7.44, 20.83], [-4.1, 7.46, 20.85], [-1.83, 6.03, 21.26], [-2.39, 4.27, 21.92], [-4.09, 4.27, 21.92], [3.25, 8.53, 21.92], [-1.83, 2.5, 22.58], [1.05, 9.59, 22.91], [2.63, 9.63, 22.97], [0.0, 6.92, 23.42], [-1.93, 4.99, 23.79], [3.28, 9.15, 24.4], [0.02, 2.67, 24.87], [-2.58, 5.21, 25.28], [-4.18, 5.25, 25.22], [-1.98, 6.58, 25.98], [2.53, 8.46, 25.98], [0.9, 8.4, 25.68], [-2.1, 3.87, 26.19], [2.93, 9.91, 27.15], [0.66, 11.31, 26.92], [-2.96, 2.85, 27.3], [-0.36, 4.87, 28.32], [-2.84, 3.71, 28.66], [-4.03, 10.71, 47.02], [-2.71, 13.41, 46.24], [-1.38, 9.3, 46.27], [-7.19, 7.45, 45.34], [1.96, 3.27, 45.27], [-5.97, 10.13, 44.52], [-4.78, 5.92, 44.45], [-4.49, 12.99, 43.64], [-3.17, 8.64, 43.67], [-0.34, 7.23, 42.71], [-1.6, 11.47, 42.69], [-7.01, 9.86, 41.82], [-5.74, 5.6, 41.81], [-6.06, 12.48, 40.89], [-4.77, 8.21, 40.89], [-1.91, 6.74, 40.02], [-3.2, 11.0, 40.02], [-8.09, 9.53, 39.14], [-1.64, 13.79, 39.14], [-7.1, 12.16, 38.22], [-5.81, 7.89, 38.22], [-3.53, 6.26, 37.29], [-4.82, 10.53, 37.29], [-1.96, 9.05, 36.41], [-3.25, 13.32, 36.41], [-8.14, 11.84, 35.54], [-6.85, 7.57, 35.54], [-4.57, 5.92, 34.57], [-5.87, 10.21, 34.58], [-3.55, 8.55, 33.75], [-4.93, 12.81, 33.69], [-2.02, 11.49, 32.73], [-0.7, 7.12, 32.74], [-5.5, 5.6, 31.88], [-6.99, 9.78, 31.98], [-4.52, 8.3, 31.15], [-6.03, 12.39, 30.91], [-3.86, 10.78, 30.4], [-2.42, 6.7, 30.02], [-0.88, 9.81, 29.26], [-1.45, 2.18, 47.02], [-0.13, 4.88, 46.24], [-9.11, 9.3, 46.27], [0.54, 7.45, 45.34], [-0.62, 11.81, 45.27], [1.77, 10.13, 44.52], [2.95, 5.92, 44.45], [-1.91, 4.45, 43.64], [4.57, 8.64, 43.67], [-8.08, 7.23, 42.71], [0.97, 2.94, 42.69], [0.73, 9.86, 41.82], [2.0, 5.6, 41.81], [-3.48, 3.95, 40.89], [2.97, 8.21, 40.89], [-4.49, 15.27, 40.02], [-0.62, 2.47, 40.02], [-0.35, 9.53, 39.14], [0.94, 5.26, 39.14], [0.64, 12.16, 38.22], [1.93, 7.89, 38.22], [-6.11, 14.79, 37.29], [-2.24, 1.99, 37.29], [-9.7, 9.05, 36.41], [-0.67, 4.78, 36.41], [-0.4, 11.84, 35.54], [0.89, 7.57, 35.54], [3.15, 5.9, 34.57], [1.85, 10.21, 34.61], [4.16, 8.55, 33.78], [-2.27, 4.31, 33.76], [0.62, 2.88, 32.95], [-8.41, 6.97, 32.75], [2.05, 5.69, 31.93], [0.86, 9.94, 31.91], [3.22, 8.33, 31.18], [-3.11, 3.98, 31.03], [-0.9, 2.3, 30.52], [-5.07, 15.21, 30.22], [-8.88, 9.41, 29.35]], "relaxed_positions_A": [[-2.17, 13.29, 6.74], [-0.14, 12.03, 7.48], [-2.71, 14.14, 7.97], [-4.29, 14.14, 8.16], [-7.29, 7.14, 8.25], [-2.57, 8.61, 9.32], [-4.22, 8.64, 9.6], [-2.07, 13.23, 9.31], [-2.0, 10.5, 9.32], [-4.22, 11.83, 10.08], [-2.62, 11.86, 10.08], [-5.14, 5.88, 10.57], [-7.03, 7.96, 10.94], [-1.98, 11.98, 11.58], [0.01, 10.12, 11.89], [-7.69, 7.44, 12.34], [-4.11, 15.99, 12.4], [-6.99, 6.03, 12.73], [-2.39, 12.8, 13.39], [-4.09, 12.8, 13.39], [-1.91, 8.53, 13.39], [-1.83, 11.04, 14.05], [-4.1, 9.61, 14.46], [-2.51, 9.63, 14.48], [-5.17, 7.06, 14.87], [-1.83, 13.46, 15.15], [-1.83, 9.19, 15.89], [-0.01, 11.32, 16.18], [-2.51, 13.89, 16.56], [-4.1, 13.88, 16.58], [-6.99, 6.77, 17.0], [-2.39, 8.53, 17.66], [-4.09, 8.53, 17.66], [-1.91, 12.8, 17.66], [-1.83, 10.3, 18.32], [-4.1, 11.73, 18.73], [-2.51, 11.71, 18.75], [-5.17, 5.75, 19.13], [-6.99, 7.88, 19.42], [-1.83, 12.14, 20.16], [-0.01, 10.01, 20.45], [-7.67, 7.44, 20.83], [-4.1, 16.0, 20.85], [-6.99, 6.03, 21.26], [-2.39, 12.8, 21.92], [-4.09, 12.8, 21.92], [-1.91, 8.53, 21.92], [-1.83, 11.04, 22.58], [-4.12, 9.63, 22.9], [-2.54, 9.63, 22.97], [-5.1, 6.99, 23.41], [-1.83, 13.61, 23.67], [-1.9, 9.11, 24.38], [-0.0, 11.34, 24.53], [-2.54, 13.76, 25.13], [-4.13, 13.85, 25.03], [-7.08, 6.57, 25.93], [-2.6, 8.44, 26.0], [-4.26, 8.41, 25.69], [-2.05, 12.4, 25.9], [-2.23, 9.95, 27.03], [-4.24, 11.71, 27.1], [-2.66, 11.54, 27.28], [-5.21, 5.21, 27.79], [-1.86, 12.24, 28.46], [-7.33, 13.29, 6.74], [-5.3, 12.03, 7.48], [2.45, 5.61, 7.97], [0.86, 5.6, 8.16], [3.02, 7.14, 8.25], [-7.72, 8.61, 9.32], [-9.38, 8.64, 9.6], [-7.22, 13.23, 9.31], [-7.16, 10.5, 9.32], [0.94, 3.3, 10.08], [-7.78, 11.86, 10.08], [-5.14, 14.41, 10.57], [3.29, 7.96, 10.94], [-7.14, 11.98, 11.58], [-5.15, 10.12, 11.89], [2.62, 7.44, 12.34], [1.04, 7.46, 12.4], [3.33, 6.03, 12.73], [-7.55, 12.8, 13.39], [1.06, 4.27, 13.39], [-7.06, 8.53, 13.39], [-6.99, 11.04, 14.05], [-9.26, 9.61, 14.46], [-7.67, 9.63, 14.48], [-5.17, 15.59, 14.87], [-6.99, 13.46, 15.15], [-6.99, 9.19, 15.89], [-5.17, 11.32, 16.18], [2.64, 5.36, 16.56], [1.05, 5.34, 16.58], [3.33, 6.77, 17.0], [-7.55, 8.53, 17.66], [-9.25, 8.53, 17.66], [-7.06, 12.8, 17.66], [-6.99, 10.3, 18.32], [1.05, 3.19, 18.73], [-7.67, 11.71, 18.75], [-5.17, 14.28, 19.13], [3.33, 7.88, 19.42], [-6.99, 12.14, 20.16], [-5.17, 10.01, 20.45], [2.64, 7.44, 20.83], [1.05, 7.46, 20.85], [3.33, 6.03, 21.26], [-7.55, 12.8, 21.92], [1.06, 4.27, 21.92], [-7.06, 8.53, 21.92], [-6.99, 11.04, 22.58], [-9.28, 9.62, 22.97], [-7.7, 9.64, 22.97], [-5.17, 15.53, 23.37], [-7.08, 13.56, 23.75], [-7.02, 9.13, 24.38], [-5.11, 11.24, 24.73], [2.53, 5.2, 25.22], [0.95, 5.15, 25.18], [3.14, 6.6, 25.91], [-7.61, 8.46, 26.0], [-9.29, 8.42, 25.88], [-7.14, 12.46, 26.11], [-7.15, 9.94, 27.09], [1.04, 2.95, 27.36], [-7.67, 11.5, 27.41], [-5.17, 13.99, 27.5], [-7.03, 12.16, 28.73], [-2.17, 4.75, 6.74], [-0.14, 3.49, 7.48], [-2.71, 5.61, 7.97], [-4.29, 5.6, 8.16], [-2.14, 7.14, 8.25], [2.59, 8.61, 9.32], [0.94, 8.64, 9.6], [-2.07, 4.7, 9.31], [-2.0, 1.97, 9.32], [0.94, 11.83, 10.08], [-2.62, 3.33, 10.08], [0.02, 5.88, 10.57], [-1.87, 7.96, 10.94], [-1.98, 3.44, 11.58], [0.01, 1.59, 11.89], [-2.54, 7.44, 12.34], [-4.11, 7.46, 12.4], [-1.83, 6.03, 12.73], [-2.39, 4.27, 13.39], [-4.09, 4.27, 13.39], [3.25, 8.53, 13.39], [-1.83, 2.5, 14.05], [1.05, 9.61, 14.46], [2.64, 9.63, 14.48], [-0.01, 7.06, 14.87], [-1.83, 4.93, 15.15], [3.33, 9.19, 15.89], [-0.01, 2.79, 16.18], [-2.51, 5.36, 16.56], [-4.1, 5.34, 16.58], [-1.83, 6.77, 17.0], [2.76, 8.53, 17.66], [1.06, 8.53, 17.66], [-1.91, 4.27, 17.66], [-1.83, 1.77, 18.32], [1.05, 11.73, 18.73], [-2.51, 3.17, 18.75], [-0.01, 5.75, 19.13], [-1.83, 7.88, 19.42], [-1.83, 3.61, 20.16], [-0.01, 1.48, 20.45], [-2.51, 7.44, 20.83], [-4.1, 7.46, 20.85], [-1.83, 6.03, 21.26], [-2.39, 4.27, 21.92], [-4.09, 4.27, 21.92], [3.25, 8.53, 21.92], [-1.83, 2.5, 22.58], [1.04, 9.59, 22.9], [2.62, 9.63, 22.97], [-0.03, 6.95, 23.47], [-1.94, 4.97, 23.78], [3.27, 9.14, 24.39], [-0.01, 2.67, 24.89], [-2.59, 5.2, 25.26], [-4.19, 5.25, 25.21], [-1.98, 6.59, 25.91], [2.54, 8.46, 25.98], [0.91, 8.4, 25.67], [-2.12, 3.87, 26.19], [2.92, 9.93, 27.13], [0.64, 11.33, 26.95], [-2.98, 2.86, 27.31], [-0.36, 4.76, 28.47], [-2.84, 3.71, 28.67], [-4.03, 10.71, 47.05], [-2.7, 13.41, 46.27], [-1.38, 9.3, 46.29], [-7.19, 7.45, 45.36], [1.96, 3.27, 45.3], [-5.96, 10.14, 44.54], [-4.78, 5.92, 44.48], [-4.48, 12.99, 43.67], [-3.16, 8.64, 43.7], [-0.34, 7.23, 42.74], [-1.6, 11.47, 42.72], [-7.0, 9.86, 41.85], [-5.73, 5.6, 41.83], [-6.05, 12.48, 40.92], [-4.76, 8.21, 40.92], [-1.91, 6.74, 40.04], [-3.2, 11.0, 40.04], [-8.08, 9.53, 39.17], [-1.64, 13.8, 39.17], [-7.09, 12.16, 38.24], [-5.8, 7.89, 38.24], [-3.52, 6.26, 37.31], [-4.81, 10.53, 37.31], [-1.96, 9.05, 36.44], [-3.25, 13.32, 36.44], [-8.13, 11.84, 35.57], [-6.84, 7.57, 35.57], [-4.58, 5.92, 34.63], [-5.88, 10.21, 34.63], [-3.56, 8.55, 33.77], [-4.96, 12.81, 33.69], [-2.05, 11.49, 32.76], [-0.72, 7.12, 32.75], [-5.5, 5.59, 31.87], [-7.0, 9.78, 31.98], [-4.54, 8.3, 31.19], [-6.05, 12.38, 30.94], [-3.87, 10.78, 30.39], [-2.47, 6.73, 29.91], [-0.97, 9.83, 29.33], [-1.45, 2.18, 47.05], [-0.12, 4.88, 46.27], [-9.11, 9.3, 46.29], [0.55, 7.45, 45.36], [-0.62, 11.81, 45.3], [1.77, 10.14, 44.54], [2.96, 5.92, 44.48], [-1.91, 4.45, 43.67], [4.57, 8.64, 43.7], [-8.07, 7.23, 42.74], [0.98, 2.94, 42.72], [0.73, 9.86, 41.85], [2.0, 5.6, 41.83], [-3.48, 3.95, 40.92], [2.97, 8.21, 40.92], [-4.49, 15.27, 40.04], [-0.62, 2.47, 40.04], [-0.35, 9.53, 39.17], [0.94, 5.26, 39.17], [0.64, 12.16, 38.24], [1.93, 7.89, 38.24], [-6.1, 14.79, 37.31], [-2.24, 1.99, 37.31], [-9.69, 9.05, 36.44], [-0.67, 4.78, 36.44], [-0.4, 11.84, 35.57], [0.89, 7.57, 35.57], [3.14, 5.9, 34.62], [1.85, 10.21, 34.67], [4.15, 8.55, 33.81], [-2.28, 4.31, 33.77], [0.61, 2.88, 33.0], [-8.42, 6.96, 32.78], [2.04, 5.7, 31.91], [0.86, 9.94, 31.91], [3.22, 8.33, 31.24], [-3.15, 3.98, 31.06], [-0.88, 2.32, 30.53], [-5.06, 15.21, 30.21], [-8.85, 9.41, 29.39]], "largest_force_eV_per_A": 0.015}, "notes_on_the_results": {"warnings": ["KLaS₂'s bare levels, and so the dipole, are those of its partly filled plane, and may be far from a real surface's. So may the line-up, where the crystals hardly bond.", "The joined cell has rearranged, moving an atom of Ba in Ba₂TiSi₂O₈ by 1.3 Å, and another search could end elsewhere."]}, "run_times": ["structure search with the learned potential PET-MAD and D3 (275 atoms): 651 s on 16 vCPUs (Intel Xeon).", "r²SCAN+rVV10 potentials and edges of a bulk crystal in our DFT code, 2 runs (4 to 26 atoms): 7 to 10 s each on 16 vCPUs (AMD EPYC).", "HSE06 band edges of a bulk crystal in our DFT code (26 atoms): 10 s on 60 vCPUs (AMD EPYC).", "HSE06 band edges of a bulk crystal in our DFT code (4 atoms): 8 s on 16 vCPUs (AMD EPYC).", "r²SCAN+rVV10 relaxation of a slab in our DFT code, 3 runs (80 to 275 atoms): 41 to 1,216 s each on 16 vCPUs (AMD EPYC, Intel Xeon).", "r²SCAN+rVV10 single point of a slab in our DFT code, 3 runs (80 to 275 atoms): 48 to 420 s each on 16 vCPUs (Intel Xeon)."]}